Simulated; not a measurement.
{"material": "I4/mcm Ta₂Ni(101) on Pmn2₁ Cu₂HgSiS₄(010)", "family": "metals on semiconductors and insulators", "design": {"substrate": "Cu2HgSiS4", "film": "Ta2Ni", "fit": 1}, "method": "One abrupt interface between two stoichiometric slabs in vacuum, at 0 K, with the film strained to the substrate. Indices are on the axes of each space group's standard setting. Each crystal was relaxed beforehand in r²SCAN+rVV10 in VASP. The learned potential PET-MAD ranked its faces and endings, and with D3 chose the arrangement, and but for magnetic metals and some other magnets set the film's thinning and inner displacements and each slab's far face, which DFT holds as they are. r²SCAN+rVV10 in our DFT code (PAW, 480 eV, dipole correction) relaxed up to 6 Å on each side of the interface, and the same atoms of each slab alone, for up to three pairs of endings. The values are those of the pair with the highest work of separation less the cost of its two cuts, which is the potential's less what the bare slabs gain in DFT. Band edges are those of the unstrained bulk crystals in HSE06, plus any spin–orbit shift from r²SCAN in VASP, lined up by the atoms' potentials in each slab's middle, and followed to the interface along any field there.", "check_against_measurements": {"summary": "The barriers were compared with published measurements on 249 pairs, whatever face was measured and with a pair's two barriers related by its measured gap, and were 0.45 eV off for electrons and 0.53 for holes (root mean square), with the largest misses on wide gaps. Their differences between two substrates under one metal beat predicting none, though for electrons only narrowly without the gaps of over 5 eV, but those between two metals on one substrate didn't: they were 0.44 eV off against 0.38, though 70% of those measured at 0.2 eV or more had the right sign. The works were compared with those of 62 pairs, mostly from liquid drops on ceramics or glass and then raised by 28% (the median by which the solid metals' calculated surface energies exceed their liquids' measured surface tensions), and were 0.76 J/m² too high on average, most of all on nitrides, SiC and diamond, and their differences were worse than predicting none (1.04 against 0.54 J/m²). The dipole is unchecked. Where two metals' barriers were calculated to differ by 0.65 eV or more, the measured difference was typically a third of that, so a ranking of metals is the calculation's, and may not hold in real contacts. The 25 electron barriers that were calculated at 0.6 eV or less, with 1.5 eV or more for holes, were 0.5 eV too low on average. About a fifth of the library was added after this comparison: most of its magnets, ordered alloys and semimetals, every crystal of over 24 atoms, and those with Pr, Nd or a noble gas. Eleven electron barriers with those metals, seven of them Cr's, were then 0.77 eV off, or 0.43 without Cr on BN, which was 2.2 eV too low. Three more were stopped unfinished.", "properties": {"electron barrier": {"bar": "missed, with an error in a change of substrate of 0.63 eV, against a bar of 0.40 and 1.31 for predicting no change", "least_change_taken_as_resolved": "0.65 eV"}, "hole barrier": {"bar": "missed, with an error in a change of substrate of 0.80 eV, against a bar of 0.40 and 1.71 for predicting no change", "least_change_taken_as_resolved": "0.8 eV"}}, "failed": {"a barrier's change between two metals on one substrate": "an error of 0.44 eV, against a bar of 0.40 and 0.38 for predicting no change", "work of separation": "an error in a change of 1.04 J/m², against a bar of 0.45 and 0.54 for predicting no change"}}, "known_limit": "Against measurements of liquid metals on crystals with a gap, this method's works of separation did worse than predicting no change. They are those of ideal, clean faces, and can be many times the measured ones, above all on diamond, SiC and nitrides.", "warnings": ["Nothing tests how far the two crystals would react in time, or whether this interface could be grown. Other faces, endings or oxygen contents can give very different values."], "caution": "Some of these results are doubtful; see the notes after them.", "substrate": {"formula": "Cu2HgSiS4", "space_group": "Pmn2_1", "lattice_lengths_A": [7.58, 6.42, 6.249], "face": "(010)", "cells_in_the_ending": 1, "outer_planes_before_relaxing": "Cu₂S₂, SiS at 0.9 Å, HgS at 1.2 Å", "on_the_relaxed_bare_face": "each element's outermost atom lies at a depth of 0.0 Å for S, 0.8 Å for Cu, 1.0 Å for Si and 1.2 Å for Hg", "hse06_gap_eV": 1.64, "r2scan_rvv10_gap_without_spin_orbit_coupling_eV": 0.74, "spin_orbit_coupling_included": true, "bare_ionisation_energy_eV": 5.91, "bare_electron_affinity_eV": 4.27}, "film": {"formula": "Ta2Ni", "space_group": "I4/mcm", "lattice_lengths_A": [6.167, 6.167, 4.831], "face": "(101)", "cells_in_the_ending": 1, "outer_planes_before_relaxing": "Ta, Ni at 0.3 Å, Ta at 0.7 Å, Ta at 1.9 Å", "on_the_relaxed_bare_face": "each element's outermost atom lies at a depth of 0.0 Å for Ta and 0.1 Å for Ni", "note": "The lattice lengths are the unstrained crystal's, and the bare levels the strained film's.", "bare_work_function_eV": 4.47}, "fit": "2 cells of Ta₂Ni(101) on 1 of Cu₂HgSiS₄(010), with [010] along [001], in 47.4 Å² and 106 atoms; the film is strained by +1.3% and −3.2% in the plane and +0.9% along its normal", "values": {"electron_barrier_eV": 1.01, "hole_barrier_eV": 0.63, "work_of_separation_J_per_m2": 2.82, "shortest_distance_across_A": 2.2, "interface_dipole_eV": -0.82}, "standard_errors": {"electron_barrier_eV": 0.2, "hole_barrier_eV": 0.2, "interface_dipole_eV": 0.2}, "definitions": {"electron_barrier_eV": "The substrate's conduction edge less the Fermi level.", "hole_barrier_eV": "The Fermi level less the substrate's valence edge.", "work_of_separation_J_per_m2": "The energy to part the interface into two relaxed slabs, with the film still strained.", "shortest_distance_across_A": "The shortest distance between an atom of the substrate and one of the film.", "interface_dipole_eV": "How far joining raises the film's levels against the substrate's, from where a common vacuum level puts them.", "standard_errors": "Rough allowances for tied endings, a field in a slab, charge in r²SCAN's bands or a semimetal's gap on the k-mesh. They aren't statistical, and leave out the method's own error."}, "search": ["the learned potential PET-MAD, with D3's dispersion, relaxed 48 placings of 3 pairs of endings, and has a work of separation of 3.00 J/m² for this one", "Cu₂HgSiS₄ ends, before relaxing and in one cell of its face, in Cu₂S₂, SiS at 0.9 Å, HgS at 1.2 Å", "Ta₂Ni ends, before relaxing and in one cell of its face, in Ta, Ni at 0.3 Å, Ta at 0.7 Å, Ta at 1.9 Å"], "other_endings": ["in the same DFT with Ta₂Ni ending in Ta, Ta at 1.2 Å, Ni at 1.6 Å, Ta at 1.9 Å, which ranks 0.33 J/m² behind: electron barrier 0.14 eV, hole barrier 1.50 eV, dipole −0.94 eV and work of separation 2.80 J/m², with a bare work function of 3.47 eV for Ta₂Ni and Ni–S nearest across (its joined cell's furthest atom, of Cu, moved 1.64 Å; less sure, for charge in r²SCAN's own bands, a rearranged joined cell and the start of a reaction or of mixing)", "in the same DFT with Ta₂Ni ending in Ni, Ta at 0.3 Å, Ta at 1.6 Å, Ni at 1.9 Å, which ranks 0.58 J/m² behind: electron barrier 0.61 eV, hole barrier 1.03 eV, dipole −0.89 eV and work of separation 2.55 J/m², with a bare work function of 3.99 eV for Ta₂Ni and Ni–S nearest across (its joined cell's furthest atom, of Cu, moved 2.30 Å; less sure, for a rearranged joined cell and the start of a reaction or of mixing)"], "bonding": "shortest distance across 2.20 Å (Ni–S, the film's atom first); contacts within 1.17 times their covalent radii and 0.7 Å of both atoms' shortest: Ni–S 6.3 per nm² at 2.20–2.39 Å, Ta–S 16.9 per nm² at 2.38–2.56 Å, Ni–Cu 4.2 per nm² at 2.41–2.43 Å, Ta–Cu 14.8 per nm² at 2.64–2.97 Å, Ta–Hg 2.1 per nm² at 2.89 Å", "structure": {"cell_A": [[6.249, 0.0, 0.0], [0.0, 7.58, 0.0], [0.0, 0.0, 51.2]], "symbols": "S S Cu Cu S Si Hg S S Hg Si S Cu Cu S S S S Cu Cu S Si Hg S S Hg Si S Cu Cu S S S S Cu Cu S Si Hg S S Hg Si S Cu Cu S S S S Cu Cu S Si Hg S S Hg Si S Cu Cu S S Ta Ni Ta Ta Ni Ta Ta Ni Ta Ta Ni Ta Ta Ni Ta Ta Ni Ta Ta Ni Ta Ta Ni Ta Ta Ni Ta Ta Ni Ta Ta Ni Ta Ta Ni Ta Ta Ni Ta Ta Ni Ta", "substrate_atoms": 64, "positions_from_the_learned_potential_A": [[5.37, 1.7, 6.89], [5.36, 5.9, 6.89], [3.3, 1.82, 7.66], [3.29, 5.77, 7.65], [2.04, 0.01, 7.52], [6.17, 0.01, 7.9], [6.19, 3.81, 8.07], [2.5, 3.79, 8.29], [5.73, 0.0, 10.02], [3.18, 0.0, 9.98], [3.1, 3.8, 10.35], [5.23, 3.79, 10.5], [0.0, 1.87, 11.2], [0.0, 5.71, 11.2], [2.28, 2.07, 11.31], [2.28, 5.52, 11.31], [5.4, 1.69, 13.34], [5.4, 5.89, 13.34], [3.13, 1.91, 13.43], [3.13, 5.67, 13.43], [2.11, 0.0, 14.16], [6.22, 0.0, 14.36], [0.04, 3.79, 14.55], [2.58, 3.79, 14.62], [5.7, 0.0, 16.44], [3.17, 0.0, 16.51], [3.1, 3.79, 16.7], [5.23, 3.79, 16.89], [0.01, 1.88, 17.62], [0.01, 5.7, 17.62], [2.28, 2.1, 17.72], [2.28, 5.48, 17.72], [5.4, 1.69, 19.76], [5.4, 5.89, 19.76], [3.13, 1.91, 19.85], [3.13, 5.67, 19.85], [2.11, 0.0, 20.58], [6.22, 0.0, 20.78], [0.04, 3.79, 20.97], [2.58, 3.79, 21.03], [5.7, 0.0, 22.86], [3.17, 0.0, 22.93], [3.1, 3.79, 23.12], [5.23, 3.79, 23.31], [0.01, 1.88, 24.04], [0.01, 5.7, 24.04], [2.28, 2.1, 24.14], [2.28, 5.48, 24.14], [5.44, 1.74, 26.14], [5.39, 5.9, 26.17], [3.16, 1.79, 26.23], [3.09, 5.58, 26.31], [2.11, 7.52, 26.98], [6.19, 0.02, 27.12], [5.72, 3.76, 27.98], [3.0, 3.65, 27.55], [5.97, 0.31, 29.23], [2.53, 0.16, 29.55], [1.65, 4.36, 29.02], [4.28, 4.18, 30.9], [4.89, 1.8, 31.49], [4.71, 6.92, 30.72], [1.42, 2.79, 30.95], [1.56, 5.89, 31.91], [6.03, 0.79, 44.31], [4.0, 6.85, 44.16], [2.96, 1.57, 43.7], [4.92, 3.04, 42.58], [3.93, 5.36, 42.23], [4.92, 0.07, 41.91], [2.94, 1.56, 40.68], [3.91, 3.89, 40.34], [2.92, 6.22, 39.98], [4.91, 0.11, 38.78], [3.93, 2.44, 38.44], [1.79, 0.97, 38.1], [2.95, 6.23, 36.9], [3.91, 0.98, 36.52], [2.94, 3.31, 36.17], [1.77, 1.0, 34.98], [3.9, 7.1, 34.57], [4.88, 1.89, 34.3], [2.94, 3.29, 32.92], [3.87, 5.64, 32.56], [2.85, 0.38, 32.42], [2.91, 4.58, 44.31], [0.88, 3.06, 44.16], [6.08, 5.36, 43.7], [1.8, 6.83, 42.58], [0.81, 1.57, 42.23], [1.79, 3.86, 41.91], [6.07, 5.35, 40.68], [0.79, 0.1, 40.34], [6.04, 2.43, 39.98], [1.79, 3.9, 38.78], [0.8, 6.23, 38.44], [4.92, 4.76, 38.1], [6.05, 2.44, 36.87], [0.78, 4.76, 36.55], [6.04, 7.08, 36.19], [4.91, 4.78, 34.93], [0.81, 3.3, 34.62], [1.81, 5.61, 34.41], [5.97, 7.12, 33.15], [0.74, 1.76, 32.76], [6.13, 4.17, 32.41]], "relaxed_positions_A": [[5.37, 1.7, 6.89], [5.36, 5.9, 6.89], [3.3, 1.82, 7.66], [3.29, 5.77, 7.65], [2.04, 0.01, 7.52], [6.17, 0.01, 7.9], [6.19, 3.81, 8.07], [2.5, 3.79, 8.29], [5.73, 0.0, 10.02], [3.18, 0.0, 9.98], [3.1, 3.8, 10.35], [5.23, 3.79, 10.5], [0.0, 1.87, 11.2], [0.0, 5.71, 11.2], [2.28, 2.07, 11.31], [2.28, 5.52, 11.31], [5.4, 1.69, 13.34], [5.4, 5.89, 13.34], [3.13, 1.91, 13.43], [3.13, 5.67, 13.43], [2.11, 0.0, 14.16], [6.22, 0.0, 14.36], [0.04, 3.79, 14.55], [2.58, 3.79, 14.62], [5.7, 0.0, 16.44], [3.17, 0.0, 16.51], [3.1, 3.79, 16.7], [5.23, 3.79, 16.89], [0.01, 1.88, 17.62], [0.01, 5.7, 17.62], [2.28, 2.1, 17.72], [2.28, 5.48, 17.72], [5.4, 1.69, 19.76], [5.4, 5.89, 19.76], [3.13, 1.91, 19.85], [3.13, 5.67, 19.85], [2.11, 0.0, 20.58], [6.22, 0.0, 20.78], [0.04, 3.79, 20.97], [2.58, 3.79, 21.03], [5.7, 0.0, 22.86], [3.17, 0.0, 22.93], [3.1, 3.79, 23.12], [5.23, 3.79, 23.31], [0.01, 1.88, 24.04], [0.01, 5.7, 24.04], [2.28, 2.1, 24.14], [2.28, 5.48, 24.14], [5.45, 1.76, 26.14], [5.39, 5.91, 26.18], [3.17, 1.8, 26.21], [3.08, 5.56, 26.34], [2.12, 7.53, 26.97], [6.2, 0.03, 27.13], [5.81, 3.79, 27.98], [3.09, 3.63, 27.59], [5.99, 0.34, 29.25], [2.54, 0.14, 29.51], [1.73, 4.33, 29.08], [4.26, 4.13, 30.94], [4.88, 1.79, 31.54], [4.71, 6.95, 30.71], [1.44, 2.79, 30.98], [1.56, 5.9, 31.86], [6.03, 0.74, 44.35], [4.0, 6.8, 44.19], [2.95, 1.51, 43.73], [4.92, 2.98, 42.62], [3.93, 5.3, 42.26], [4.91, 0.02, 41.95], [2.94, 1.5, 40.72], [3.91, 3.84, 40.38], [2.91, 6.17, 40.02], [4.91, 0.05, 38.82], [3.92, 2.38, 38.47], [1.79, 0.92, 38.13], [2.94, 6.2, 36.91], [3.9, 0.95, 36.54], [2.93, 3.31, 36.2], [1.77, 1.0, 34.98], [3.91, 7.09, 34.57], [4.86, 1.89, 34.33], [2.93, 3.29, 32.94], [3.84, 5.66, 32.55], [2.79, 0.41, 32.38], [2.9, 4.53, 44.35], [0.87, 3.01, 44.19], [6.08, 5.3, 43.73], [1.79, 6.77, 42.62], [0.8, 1.51, 42.26], [1.79, 3.81, 41.95], [6.06, 5.29, 40.72], [0.78, 0.05, 40.38], [6.04, 2.38, 40.02], [1.78, 3.84, 38.82], [0.8, 6.17, 38.47], [4.91, 4.71, 38.13], [6.05, 2.42, 36.89], [0.77, 4.74, 36.55], [6.04, 7.08, 36.2], [4.91, 4.78, 34.9], [0.8, 3.31, 34.63], [1.82, 5.6, 34.39], [5.98, 7.12, 33.12], [0.71, 1.76, 32.79], [6.14, 4.2, 32.4]], "largest_force_eV_per_A": 0.02}, "notes_on_the_results": {"warnings": ["The Fermi level has reached r²SCAN's own valence band, whose carriers hold it back, so the barriers are less sure. The edges are read just behind the relaxed atoms.", "The joined cell has rearranged, moving an atom of Cu in Cu₂HgSiS₄ by 2.0 Å, and another search could end elsewhere.", "The crystals have begun to react or mix, and the values include that. These atoms have lost at least half of their shortest bonds to their own crystal, and are bonded to the other: 2 S of Cu₂HgSiS₄ (from Cu to Ni) and 1 S of Cu₂HgSiS₄ (from Si to Ni)."]}, "run_times": ["structure search with the learned potential PET-MAD and D3 (106 atoms): 242 s on 16 vCPUs (AMD EPYC).", "r²SCAN+rVV10 potentials and edges of a bulk crystal in our DFT code (16 atoms): 8 s on 16 vCPUs (AMD EPYC).", "HSE06 band edges of a bulk crystal in our DFT code (16 atoms): 9 s on 16 vCPUs (AMD EPYC).", "r²SCAN+rVV10 relaxation of a slab in our DFT code, 7 runs (42 to 106 atoms): 76 to 426 s each on 16 vCPUs (AMD EPYC).", "r²SCAN+rVV10 single point of a slab in our DFT code, 7 runs (42 to 106 atoms): 43 to 689 s each on 16 vCPUs (AMD EPYC, Intel Xeon)."]}